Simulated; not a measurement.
{"material": "P-3m1 Ge₂Sb₂Te₅(0001) on P-3m1 Ac₂O₃(0001)", "family": "junctions of semiconductors and insulators", "design": {"substrate": "Ac2O3", "film": "Ge2Sb2Te5", "fit": 1}, "method": "One abrupt interface between two stoichiometric slabs in vacuum, at 0 K, with the film strained to the substrate. Indices are on the axes of each space group's standard setting. Each crystal was relaxed beforehand in r²SCAN+rVV10 in VASP. The learned potential PET-MAD ranked its faces and endings, and with D3 chose the arrangement, and but for magnetic metals and some other magnets set the film's thinning and inner displacements and each slab's far face, which DFT holds as they are. r²SCAN+rVV10 in our DFT code (PAW, 480 eV, dipole correction) relaxed up to 6 Å on each side of the interface, and the same atoms of each slab alone, for up to three pairs of endings. The values are those of the pair with the highest work of separation less the cost of its two cuts, which is the potential's less what the bare slabs gain in DFT. Band edges are those of the unstrained bulk crystals in HSE06, plus any spin–orbit shift from r²SCAN in VASP, lined up by the atoms' potentials in each slab's middle, and followed to the interface along any field there.", "check_against_measurements": {"summary": "The valence offsets were compared with published measurements on 103 pairs, whatever face was measured, and the conduction offsets on 40, many of them derived from measured gaps. They were 0.91 and 0.93 eV off (root mean square). Half of the valence offsets were within 0.38 eV, but 19 missed by over 1 eV, and the worst by 3.9 eV. Sorted afterwards, those with a face that is said to be made neutral by a partly filled plane, or with a warning of a field, did no better than predicting no change, and those with a gap of over 6 eV were about 1.2 eV off. The work and the dipole are unchecked. About a fifth of the library was added after this comparison: most of its magnets, ordered alloys and semimetals, every crystal of over 24 atoms, and those with Pr, Nd or a noble gas.", "properties": {"valence offset": {"bar": "missed, with a mean error in a change of 0.92 eV, against a bar of 0.35 and 1.76 for predicting no change", "least_change_taken_as_resolved": "0.95 eV"}, "conduction offset": {"bar": "missed, with a mean error in a change of 0.70 eV, against a bar of 0.35 and 1.42 for predicting no change", "least_change_taken_as_resolved": "0.95 eV"}}}, "warnings": ["Spin–orbit coupling may close or invert Ge₂Sb₂Te₅'s gap, which these edges don't allow for, so they may be out by a few tenths of an eV.", "Ge₂Sb₂Te₅ is a small ordered cell, which stands for a crystal whose mixed atoms are usually disordered. Its gap and band edges may differ from a random one's by a few tenths of an eV.", "Nothing tests how far the two crystals would react in time, or whether this interface could be grown. Other faces, endings or oxygen contents can give very different values."], "substrate": {"formula": "Ac2O3", "space_group": "P-3m1", "lattice_lengths_A": [4.085, 4.085, 6.266], "face": "(0001)", "cells_in_the_ending": 1, "outer_planes_before_relaxing": "O, Ac at 0.7 Å, O at 2.2 Å", "on_the_relaxed_bare_face": "each element's outermost atom lies at a depth of 0.0 Å for O and 0.6 Å for Ac", "hse06_gap_eV": 4.88, "r2scan_rvv10_gap_without_spin_orbit_coupling_eV": 4.04, "spin_orbit_coupling_included": true, "bare_ionisation_energy_eV": 5.78, "bare_electron_affinity_eV": 0.9}, "film": {"formula": "Ge2Sb2Te5", "space_group": "P-3m1", "lattice_lengths_A": [4.243, 4.243, 17.33], "face": "(0001)", "cells_in_the_ending": 1, "outer_planes_before_relaxing": "Te, Sb at 1.7 Å", "on_the_relaxed_bare_face": "each element's outermost atom lies at a depth of 0.0 Å for Te, 1.8 Å for Sb and 5.6 Å for Ge", "note": "The lattice lengths are the unstrained crystal's, and the bare levels the strained film's.", "hse06_gap_eV": 0.33, "r2scan_rvv10_gap_without_spin_orbit_coupling_eV": 0.37, "spin_orbit_coupling_included": true, "bare_ionisation_energy_eV": 4.48, "bare_electron_affinity_eV": 4.15}, "fit": "1 cell of Ge₂Sb₂Te₅(0001) on 1 of Ac₂O₃(0001), with [2-1-10] along [11-20], in 14.4 Å² and 33 atoms; the film is strained by −3.7% and −3.7% in the plane and +3.8% along its normal", "values": {"valence_offset_eV": 1.44, "conduction_offset_eV": -3.1, "work_of_separation_J_per_m2": 0.43, "shortest_distance_across_A": 3.57, "interface_dipole_eV": 0.14, "alignment": "straddling (type I), with the lower conduction edge in Ge₂Sb₂Te₅ and the higher valence edge in Ge₂Sb₂Te₅"}, "standard_errors": {}, "definitions": {"valence_offset_eV": "The film's valence edge less the substrate's.", "conduction_offset_eV": "The film's conduction edge less the substrate's.", "work_of_separation_J_per_m2": "The energy to part the interface into two relaxed slabs, with the film still strained.", "shortest_distance_across_A": "The shortest distance between an atom of the substrate and one of the film.", "interface_dipole_eV": "How far joining raises the film's levels against the substrate's, from where a common vacuum level puts them."}, "search": ["the learned potential PET-MAD, with D3's dispersion, relaxed 32 placings, and has a work of separation of 1.29 J/m² for this one", "Ac₂O₃ ends, before relaxing and in one cell of its face, in O, Ac at 0.7 Å, O at 2.2 Å", "Ge₂Sb₂Te₅ ends, before relaxing and in one cell of its face, in Te, Sb at 1.7 Å"], "other_endings": [], "bonding": "shortest distance across 3.57 Å (Te–O, the film's atom first); contacts within 1.17 times their covalent radii and 0.7 Å of both atoms' shortest: Te–Ac 20.8 per nm² at 4.02–4.05 Å", "structure": {"cell_A": [[4.085, 0.0, 0.0], [-2.042, 3.538, 0.0], [0.0, 0.0, 64.8]], "symbols": "O Ac O Ac O O Ac O Ac O O Ac O Ac O Te Sb Te Ge Te Ge Te Sb Te Te Sb Te Ge Te Ge Te Sb Te", "substrate_atoms": 15, "positions_from_the_learned_potential_A": [[-0.01, 2.36, 6.62], [2.03, 1.18, 7.13], [4.08, 0.0, 8.69], [-0.0, 2.36, 10.12], [2.04, 1.18, 10.83], [-0.0, 2.36, 12.6], [2.04, 1.18, 13.3], [0.0, 0.0, 14.83], [-0.0, 2.36, 16.36], [2.04, 1.18, 17.05], [0.0, 2.36, 18.74], [2.04, 1.18, 19.57], [-2.04, 3.54, 20.82], [0.02, 2.36, 22.52], [2.06, 1.18, 22.53], [0.04, 2.36, 58.18], [2.09, 1.18, 56.4], [0.04, 0.0, 54.3], [0.04, 2.35, 52.59], [2.08, 1.18, 50.81], [-2.0, 3.53, 49.03], [0.04, 2.36, 47.31], [2.08, 1.18, 45.2], [-2.0, 3.54, 43.43], [0.04, 2.36, 40.2], [2.08, 1.18, 38.42], [-2.0, 3.54, 36.32], [0.04, 2.35, 34.6], [2.08, 1.18, 32.82], [-2.0, 3.53, 31.04], [0.04, 2.36, 29.22], [2.08, 1.18, 27.24], [-2.01, 3.54, 25.39]], "relaxed_positions_A": [[-0.01, 2.36, 6.62], [2.03, 1.18, 7.13], [4.08, 0.0, 8.69], [-0.0, 2.36, 10.12], [2.04, 1.18, 10.83], [0.0, 2.36, 12.6], [2.04, 1.18, 13.3], [0.0, 0.0, 14.83], [0.0, 2.36, 16.36], [2.04, 1.18, 17.05], [0.0, 2.36, 18.86], [2.04, 1.18, 19.55], [-2.04, 3.54, 21.07], [-0.0, 2.36, 22.61], [2.04, 1.18, 23.18], [0.03, 2.36, 58.6], [2.07, 1.18, 56.82], [0.02, 0.0, 54.73], [0.02, 2.36, 53.01], [2.07, 1.18, 51.23], [-2.02, 3.53, 49.45], [0.02, 2.36, 47.73], [2.07, 1.18, 45.63], [-2.02, 3.54, 43.85], [0.02, 2.36, 40.62], [2.07, 1.18, 38.85], [-2.02, 3.54, 36.74], [0.02, 2.36, 35.02], [2.07, 1.18, 33.24], [-2.02, 3.53, 31.46], [0.03, 2.35, 29.74], [2.06, 1.18, 27.66], [-2.01, 3.53, 25.89]], "largest_force_eV_per_A": 0.075}, "run_times": ["structure search with the learned potential PET-MAD and D3 (33 atoms): 68 s on 16 vCPUs (AMD EPYC).", "r²SCAN+rVV10 potentials and edges of a bulk crystal in our DFT code (5 atoms): 3 s on 16 vCPUs (AMD EPYC).", "HSE06 band edges of a bulk crystal in our DFT code (5 atoms): 62 s on 16 vCPUs (AMD EPYC).", "r²SCAN+rVV10 potentials and edges of a bulk crystal in our DFT code (9 atoms): 9 s on 16 vCPUs (AMD EPYC).", "HSE06 band edges of a bulk crystal in our DFT code (9 atoms): 17 s on 16 vCPUs (AMD EPYC).", "r²SCAN+rVV10 relaxation of a slab in our DFT code, 2 runs (15 to 33 atoms): 102 to 2,476 s each on 16 vCPUs (Intel Xeon).", "r²SCAN+rVV10 single point of a slab in our DFT code, 2 runs (15 to 33 atoms): 21 to 279 s each on 16 vCPUs (Intel Xeon).", "r²SCAN+rVV10 relaxation of a slab in our DFT code (18 atoms): 39 s on 16 vCPUs (Intel Xeon).", "r²SCAN+rVV10 single point of a slab in our DFT code (18 atoms): 21 s on 16 vCPUs (Intel Xeon)."]}